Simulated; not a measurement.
{"material": "Fm-3m ScN(100) on R-3m KNdTe₂(10-14)", "family": "junctions of semiconductors and insulators", "design": {"substrate": "KNdTe2", "film": "ScN", "fit": 1}, "method": "One abrupt interface between two stoichiometric slabs in vacuum, at 0 K, with the film strained to the substrate. Indices are on the axes of each space group's standard setting. Each crystal was relaxed beforehand in r²SCAN+rVV10 in VASP. The learned potential PET-MAD ranked its faces and endings, and with D3 chose the arrangement, and but for magnetic metals and some other magnets set the film's thinning and inner displacements and each slab's far face, which DFT holds as they are. r²SCAN+rVV10 in our DFT code (PAW, 480 eV, dipole correction) relaxed up to 6 Å on each side of the interface, and the same atoms of each slab alone, for up to three pairs of endings. The values are those of the pair with the highest work of separation less the cost of its two cuts, which is the potential's less what the bare slabs gain in DFT. Band edges are those of the unstrained bulk crystals in HSE06, plus any spin–orbit shift from r²SCAN in VASP, lined up by the atoms' potentials in each slab's middle, and followed to the interface along any field there.", "check_against_measurements": {"summary": "The valence offsets were compared with published measurements on 103 pairs, whatever face was measured, and the conduction offsets on 40, many of them derived from measured gaps. They were 0.91 and 0.93 eV off (root mean square). Half of the valence offsets were within 0.38 eV, but 19 missed by over 1 eV, and the worst by 3.9 eV. Sorted afterwards, those with a face that is said to be made neutral by a partly filled plane, or with a warning of a field, did no better than predicting no change, and those with a gap of over 6 eV were about 1.2 eV off. The work and the dipole are unchecked. About a fifth of the library was added after this comparison: most of its magnets, ordered alloys and semimetals, every crystal of over 24 atoms, and those with Pr, Nd or a noble gas.", "properties": {"valence offset": {"bar": "missed, with a mean error in a change of 0.92 eV, against a bar of 0.35 and 1.76 for predicting no change", "least_change_taken_as_resolved": "0.95 eV"}, "conduction offset": {"bar": "missed, with a mean error in a change of 0.70 eV, against a bar of 0.35 and 1.42 for predicting no change", "least_change_taken_as_resolved": "0.95 eV"}}}, "known_limit": "Our DFT code often warns that a k-mesh, which is shifted off Γ, lacks the crystal's symmetry. For 107 bulk crystals with that warning, the HSE06 gaps were within 0.1 eV of VASP's. Its effect on the slabs is untested.", "warnings": ["The 4f electrons of Nd are held in the core, as for a trivalent atom, by pslibrary's PAW files with an added f projector that was set by agreement with VASP.", "In real KNdTe₂, 4f levels can lie inside this gap, which may then be narrower, and neither code has them.", "Nothing tests how far the two crystals would react in time, or whether this interface could be grown. Other faces, endings or oxygen contents can give very different values."], "substrate": {"formula": "KNdTe2", "space_group": "R-3m", "lattice_lengths_A": [4.596, 4.596, 24.346], "face": "(10-14)", "cells_in_the_ending": 1, "outer_planes_before_relaxing": "KNdTe₂, KNdTe₂ at 3.5 Å", "on_the_relaxed_bare_face": "each element's outermost atom lies at a depth of 0.0 Å for Te, 0.1 Å for K and 0.5 Å for Nd", "hse06_gap_eV": 1.59, "r2scan_rvv10_gap_without_spin_orbit_coupling_eV": 1.52, "spin_orbit_coupling_included": true, "bare_ionisation_energy_eV": 4.68, "bare_electron_affinity_eV": 3.09}, "film": {"formula": "ScN", "space_group": "Fm-3m", "lattice_lengths_A": [4.503, 4.503, 4.503], "face": "(100)", "cells_in_the_ending": 1, "outer_planes_before_relaxing": "ScN, ScN at 2.3 Å", "on_the_relaxed_bare_face": "each element's outermost atom lies at a depth of 0.0 Å for N and 0.0 Å for Sc", "note": "The lattice lengths are the unstrained crystal's, and the bare levels the strained film's.", "hse06_gap_eV": 0.92, "r2scan_rvv10_gap_without_spin_orbit_coupling_eV": 0.32, "spin_orbit_coupling_included": false, "bare_ionisation_energy_eV": 4.09, "bare_electron_affinity_eV": 3.17}, "fit": "9 cells of ScN(100) on 2 of KNdTe₂(10-14), with [01-1] along [1-210], in 89.1 Å² and 236 atoms; the film is strained by +1.5% and −3.8% in the plane and +0.7% along its normal", "values": {"valence_offset_eV": -0.2, "conduction_offset_eV": -0.87, "work_of_separation_J_per_m2": 0.58, "shortest_distance_across_A": 2.62, "interface_dipole_eV": -0.79, "alignment": "staggered (type II), with the lower conduction edge in ScN and the higher valence edge in KNdTe₂"}, "standard_errors": {}, "definitions": {"valence_offset_eV": "The film's valence edge less the substrate's.", "conduction_offset_eV": "The film's conduction edge less the substrate's.", "work_of_separation_J_per_m2": "The energy to part the interface into two relaxed slabs, with the film still strained.", "shortest_distance_across_A": "The shortest distance between an atom of the substrate and one of the film.", "interface_dipole_eV": "How far joining raises the film's levels against the substrate's, from where a common vacuum level puts them."}, "search": ["the learned potential PET-MAD, with D3's dispersion, relaxed 32 placings, and has a work of separation of 0.77 J/m² for this one", "KNdTe₂ ends, before relaxing and in one cell of its face, in KNdTe₂, KNdTe₂ at 3.5 Å", "ScN ends, before relaxing and in one cell of its face, in ScN, ScN at 2.3 Å", "the potential has no spin, and was given La in place of Nd"], "other_endings": [], "bonding": "shortest distance across 2.62 Å (N–Nd, the film's atom first); contacts within 1.17 times their covalent radii and 0.7 Å of both atoms' shortest: N–Nd 2.2 per nm² at 2.62 Å, Sc–Te 6.7 per nm² at 3.03–3.50 Å, Sc–K 4.5 per nm² at 3.46–4.02 Å", "structure": {"cell_A": [[9.191, 0.0, 0.0], [0.0, 9.696, 0.0], [0.0, 0.0, 57.6]], "symbols": "Te K Nd Te Te K Nd Te Te K Nd Te Te K Nd Te Te K Nd Te Te K Nd Te Te K Nd Te Te K Nd Te Te K Nd Te Te K Nd Te Te K Nd Te Te K Nd Te Te K Nd Te Te K Nd Te Sc N Sc N Sc N Sc N Sc N Sc N Sc N Sc N Sc N Sc N Sc N Sc N Sc N Sc N Sc N Sc N Sc N Sc N Sc N Sc N Sc N Sc N Sc N Sc N Sc N Sc N Sc N Sc N Sc N Sc N Sc N Sc N Sc N Sc N Sc N Sc N Sc N Sc N Sc N Sc N Sc N Sc N Sc N Sc N Sc N Sc N Sc N Sc N Sc N Sc N Sc N Sc N Sc N Sc N Sc N Sc N Sc N Sc N Sc N Sc N Sc N Sc N Sc N Sc N Sc N Sc N Sc N Sc N Sc N Sc N Sc N Sc N Sc N Sc N Sc N Sc N Sc N Sc N Sc N Sc N Sc N Sc N Sc N Sc N Sc N Sc N Sc N Sc N Sc N Sc N", "substrate_atoms": 56, "positions_from_the_learned_potential_A": [[2.3, 8.79, 6.99], [4.6, 6.15, 7.16], [4.6, 1.19, 7.4], [2.3, 3.46, 7.32], [4.59, 1.32, 10.53], [2.3, 8.4, 10.54], [2.3, 3.59, 10.55], [9.19, 5.81, 10.69], [2.3, 3.62, 13.81], [4.6, 0.98, 13.95], [4.6, 5.83, 13.95], [2.3, 8.04, 14.09], [4.6, 5.8, 17.14], [2.3, 3.16, 17.28], [2.3, 8.01, 17.28], [0.0, 0.52, 17.42], [2.3, 7.98, 20.47], [4.6, 5.34, 20.61], [4.6, 0.49, 20.61], [2.3, 2.7, 20.75], [4.58, 0.51, 23.85], [2.3, 7.55, 24.0], [2.3, 2.78, 24.03], [9.18, 4.97, 24.17], [2.29, 2.8, 27.36], [0.01, 0.11, 27.2], [9.07, 5.02, 27.53], [2.29, 7.15, 27.51], [6.9, 8.79, 6.99], [0.01, 6.15, 7.16], [0.0, 1.19, 7.4], [6.89, 3.46, 7.32], [9.19, 1.32, 10.53], [6.89, 8.4, 10.54], [6.89, 3.59, 10.55], [4.59, 5.81, 10.69], [6.89, 3.62, 13.81], [9.19, 0.98, 13.95], [9.19, 5.83, 13.95], [6.89, 8.04, 14.09], [9.19, 5.8, 17.14], [6.89, 3.16, 17.28], [6.89, 8.01, 17.28], [4.6, 0.52, 17.42], [6.89, 7.98, 20.47], [9.19, 5.34, 20.61], [9.19, 0.49, 20.61], [6.89, 2.7, 20.75], [0.01, 0.51, 23.85], [6.89, 7.57, 23.88], [6.89, 2.76, 23.96], [4.6, 4.97, 24.16], [6.88, 2.69, 27.2], [4.57, 0.12, 27.19], [4.7, 5.02, 27.52], [6.88, 7.28, 27.25], [5.34, 5.01, 50.58], [3.81, 6.63, 50.61], [3.81, 6.63, 48.4], [5.34, 5.01, 48.41], [5.34, 5.01, 46.17], [3.81, 6.63, 46.17], [3.81, 6.63, 43.9], [5.34, 5.01, 43.9], [5.34, 5.01, 41.63], [3.81, 6.63, 41.63], [3.81, 6.63, 39.37], [5.34, 5.01, 39.37], [5.34, 5.01, 37.1], [3.81, 6.63, 37.1], [3.81, 6.62, 34.88], [5.35, 5.01, 34.84], [5.35, 5.01, 32.62], [3.83, 6.61, 32.62], [3.76, 6.7, 30.42], [5.27, 5.01, 30.02], [8.41, 5.01, 50.58], [6.87, 6.63, 50.61], [6.88, 6.63, 48.4], [8.4, 5.01, 48.41], [8.41, 5.01, 46.17], [6.87, 6.63, 46.17], [6.87, 6.63, 43.9], [8.41, 5.01, 43.9], [8.41, 5.01, 41.63], [6.87, 6.63, 41.63], [6.87, 6.63, 39.37], [8.41, 5.01, 39.37], [8.41, 5.01, 37.1], [6.87, 6.63, 37.1], [6.87, 6.63, 34.87], [8.4, 5.01, 34.84], [8.39, 5.01, 32.62], [6.87, 6.59, 32.55], [6.88, 6.7, 30.23], [8.47, 5.01, 30.02], [2.28, 5.01, 50.58], [0.75, 6.63, 50.61], [0.75, 6.63, 48.4], [2.28, 5.01, 48.41], [2.28, 5.01, 46.17], [0.75, 6.63, 46.17], [0.75, 6.63, 43.9], [2.28, 5.01, 43.9], [2.28, 5.01, 41.63], [0.75, 6.63, 41.63], [0.75, 6.63, 39.37], [2.28, 5.01, 39.37], [2.28, 5.01, 37.1], [0.75, 6.63, 37.1], [0.74, 6.62, 34.88], [2.28, 5.01, 34.88], [2.28, 5.01, 32.63], [0.73, 6.61, 32.62], [0.8, 6.69, 30.43], [2.28, 5.0, 30.5], [5.34, 1.78, 50.58], [3.81, 3.39, 50.61], [3.81, 3.4, 48.4], [5.34, 1.78, 48.41], [5.34, 1.78, 46.17], [3.81, 3.4, 46.17], [3.81, 3.4, 43.9], [5.34, 1.78, 43.9], [5.34, 1.78, 41.63], [3.81, 3.4, 41.63], [3.81, 3.4, 39.37], [5.34, 1.78, 39.37], [5.34, 1.78, 37.1], [3.81, 3.4, 37.1], [3.81, 3.4, 34.88], [5.35, 1.79, 34.87], [5.36, 1.8, 32.63], [3.83, 3.41, 32.62], [3.76, 3.33, 30.44], [5.33, 1.76, 30.44], [8.41, 1.78, 50.58], [6.87, 3.39, 50.61], [6.88, 3.4, 48.4], [8.4, 1.78, 48.41], [8.41, 1.78, 46.17], [6.87, 3.4, 46.17], [6.87, 3.4, 43.9], [8.41, 1.78, 43.9], [8.41, 1.78, 41.63], [6.87, 3.4, 41.63], [6.87, 3.4, 39.37], [8.41, 1.78, 39.37], [8.41, 1.78, 37.1], [6.87, 3.4, 37.1], [6.87, 3.4, 34.87], [8.4, 1.79, 34.87], [8.39, 1.8, 32.63], [6.87, 3.44, 32.54], [6.88, 3.32, 30.26], [8.42, 1.76, 30.44], [2.28, 1.78, 50.58], [0.75, 3.39, 50.61], [0.75, 3.4, 48.4], [2.28, 1.78, 48.41], [2.28, 1.78, 46.17], [0.75, 3.4, 46.17], [0.75, 3.4, 43.9], [2.28, 1.78, 43.9], [2.28, 1.78, 41.63], [0.75, 3.4, 41.63], [0.75, 3.4, 39.37], [2.28, 1.78, 39.37], [2.28, 1.78, 37.1], [0.75, 3.4, 37.1], [0.74, 3.4, 34.88], [2.28, 1.79, 34.89], [2.28, 1.78, 32.69], [0.72, 3.41, 32.62], [0.8, 3.34, 30.44], [2.28, 1.75, 30.56], [5.34, 8.24, 50.58], [3.81, 0.16, 50.61], [3.81, 0.16, 48.4], [5.34, 8.24, 48.41], [5.34, 8.24, 46.17], [3.81, 0.16, 46.17], [3.81, 0.16, 43.9], [5.34, 8.24, 43.9], [5.34, 8.24, 41.63], [3.81, 0.16, 41.63], [3.81, 0.16, 39.37], [5.34, 8.24, 39.37], [5.34, 8.24, 37.1], [3.81, 0.16, 37.1], [3.82, 0.16, 34.89], [5.35, 8.23, 34.87], [5.36, 8.22, 32.63], [3.82, 0.17, 32.68], [3.79, 0.16, 30.56], [5.32, 8.26, 30.45], [8.41, 8.24, 50.58], [6.87, 0.16, 50.61], [6.88, 0.16, 48.4], [8.4, 8.24, 48.41], [8.41, 8.24, 46.17], [6.87, 0.16, 46.17], [6.87, 0.16, 43.9], [8.41, 8.24, 43.9], [8.41, 8.24, 41.63], [6.87, 0.16, 41.63], [6.87, 0.16, 39.37], [8.41, 8.24, 39.37], [8.41, 8.24, 37.1], [6.87, 0.16, 37.1], [6.87, 0.16, 34.87], [8.4, 8.24, 34.87], [8.39, 8.22, 32.63], [6.87, 0.16, 32.62], [6.87, 0.16, 30.45], [8.43, 8.26, 30.45], [2.28, 8.24, 50.58], [0.75, 0.16, 50.61], [0.75, 0.16, 48.4], [2.28, 8.24, 48.41], [2.28, 8.24, 46.17], [0.75, 0.16, 46.17], [0.75, 0.16, 43.9], [2.28, 8.24, 43.9], [2.28, 8.24, 41.63], [0.75, 0.16, 41.63], [0.75, 0.16, 39.37], [2.28, 8.24, 39.37], [2.28, 8.24, 37.1], [0.75, 0.16, 37.1], [0.74, 0.16, 34.89], [2.28, 8.24, 34.9], [2.28, 8.24, 32.7], [0.73, 0.17, 32.68], [0.76, 0.16, 30.56], [2.28, 8.29, 30.59]], "relaxed_positions_A": [[2.3, 8.79, 6.99], [4.6, 6.15, 7.16], [4.6, 1.19, 7.4], [2.3, 3.46, 7.32], [4.59, 1.32, 10.53], [2.3, 8.4, 10.54], [2.3, 3.59, 10.55], [9.19, 5.81, 10.69], [2.3, 3.62, 13.81], [4.6, 0.98, 13.95], [4.6, 5.83, 13.95], [2.3, 8.04, 14.09], [4.6, 5.8, 17.14], [2.3, 3.16, 17.28], [2.3, 8.01, 17.28], [0.0, 0.52, 17.42], [2.3, 7.98, 20.47], [4.6, 5.34, 20.61], [4.6, 0.49, 20.61], [2.3, 2.7, 20.75], [4.58, 0.52, 23.79], [2.29, 7.53, 23.97], [2.29, 2.76, 23.98], [9.18, 4.91, 24.13], [2.29, 2.8, 27.28], [0.01, 0.07, 27.14], [9.06, 4.97, 27.43], [2.29, 7.05, 27.45], [6.9, 8.79, 6.99], [0.01, 6.15, 7.16], [0.0, 1.19, 7.4], [6.89, 3.46, 7.32], [9.19, 1.32, 10.53], [6.89, 8.4, 10.54], [6.89, 3.59, 10.55], [4.59, 5.81, 10.69], [6.89, 3.62, 13.81], [9.19, 0.98, 13.95], [9.19, 5.83, 13.95], [6.89, 8.04, 14.09], [9.19, 5.8, 17.14], [6.89, 3.16, 17.28], [6.89, 8.01, 17.28], [4.6, 0.52, 17.42], [6.89, 7.98, 20.47], [9.19, 5.34, 20.61], [9.19, 0.49, 20.61], [6.89, 2.7, 20.75], [0.01, 0.52, 23.79], [6.89, 7.54, 23.85], [6.89, 2.74, 23.93], [4.6, 4.91, 24.13], [6.88, 2.67, 27.14], [4.57, 0.07, 27.14], [4.71, 4.97, 27.43], [6.88, 7.2, 27.19], [5.34, 4.99, 50.6], [3.81, 6.61, 50.63], [3.81, 6.61, 48.42], [5.34, 4.99, 48.43], [5.34, 5.0, 46.19], [3.81, 6.61, 46.19], [3.81, 6.61, 43.92], [5.34, 5.0, 43.92], [5.34, 5.0, 41.66], [3.81, 6.61, 41.66], [3.81, 6.61, 39.39], [5.34, 5.0, 39.39], [5.34, 5.0, 37.12], [3.81, 6.61, 37.12], [3.81, 6.6, 34.87], [5.35, 4.99, 34.84], [5.36, 5.0, 32.6], [3.83, 6.6, 32.6], [3.77, 6.66, 30.37], [5.27, 4.98, 29.99], [8.41, 4.99, 50.6], [6.88, 6.61, 50.63], [6.88, 6.61, 48.42], [8.41, 4.99, 48.43], [8.41, 5.0, 46.19], [6.88, 6.61, 46.19], [6.88, 6.61, 43.92], [8.41, 5.0, 43.92], [8.41, 5.0, 41.66], [6.88, 6.61, 41.66], [6.88, 6.61, 39.39], [8.41, 5.0, 39.39], [8.41, 5.0, 37.12], [6.88, 6.61, 37.12], [6.88, 6.61, 34.87], [8.4, 4.99, 34.84], [8.4, 5.0, 32.6], [6.88, 6.57, 32.54], [6.88, 6.67, 30.17], [8.48, 4.98, 29.99], [2.28, 4.99, 50.6], [0.75, 6.61, 50.63], [0.75, 6.61, 48.42], [2.28, 4.99, 48.43], [2.28, 5.0, 46.19], [0.75, 6.61, 46.19], [0.75, 6.61, 43.92], [2.28, 5.0, 43.92], [2.28, 5.0, 41.66], [0.75, 6.61, 41.66], [0.75, 6.61, 39.39], [2.28, 5.0, 39.39], [2.28, 5.0, 37.12], [0.75, 6.61, 37.12], [0.75, 6.6, 34.87], [2.28, 4.99, 34.89], [2.28, 5.0, 32.6], [0.73, 6.6, 32.6], [0.79, 6.66, 30.37], [2.28, 4.97, 30.49], [5.34, 1.76, 50.6], [3.81, 3.38, 50.63], [3.81, 3.38, 48.42], [5.34, 1.76, 48.43], [5.34, 1.76, 46.19], [3.81, 3.38, 46.19], [3.81, 3.38, 43.92], [5.34, 1.76, 43.92], [5.34, 1.76, 41.66], [3.81, 3.38, 41.66], [3.81, 3.38, 39.39], [5.34, 1.76, 39.39], [5.34, 1.76, 37.12], [3.81, 3.38, 37.12], [3.81, 3.38, 34.87], [5.35, 1.77, 34.87], [5.36, 1.78, 32.6], [3.83, 3.39, 32.61], [3.77, 3.33, 30.4], [5.33, 1.74, 30.42], [8.41, 1.76, 50.6], [6.88, 3.38, 50.63], [6.88, 3.38, 48.42], [8.41, 1.76, 48.43], [8.41, 1.76, 46.19], [6.88, 3.38, 46.19], [6.88, 3.38, 43.92], [8.41, 1.76, 43.92], [8.41, 1.76, 41.66], [6.88, 3.38, 41.66], [6.88, 3.38, 39.39], [8.41, 1.76, 39.39], [8.41, 1.76, 37.12], [6.88, 3.38, 37.12], [6.88, 3.38, 34.87], [8.4, 1.77, 34.87], [8.4, 1.78, 32.61], [6.88, 3.42, 32.53], [6.88, 3.31, 30.21], [8.42, 1.74, 30.42], [2.28, 1.76, 50.6], [0.75, 3.38, 50.63], [0.75, 3.38, 48.42], [2.28, 1.76, 48.43], [2.28, 1.76, 46.19], [0.75, 3.38, 46.19], [0.75, 3.38, 43.92], [2.28, 1.76, 43.92], [2.28, 1.76, 41.66], [0.75, 3.38, 41.66], [0.75, 3.38, 39.39], [2.28, 1.76, 39.39], [2.28, 1.76, 37.12], [0.75, 3.38, 37.12], [0.75, 3.38, 34.87], [2.28, 1.77, 34.89], [2.28, 1.77, 32.67], [0.73, 3.39, 32.61], [0.79, 3.33, 30.4], [2.28, 1.73, 30.53], [5.34, 8.23, 50.6], [3.81, 0.15, 50.63], [3.81, 0.15, 48.42], [5.34, 8.23, 48.43], [5.34, 8.23, 46.19], [3.81, 0.15, 46.19], [3.81, 0.15, 43.92], [5.34, 8.23, 43.92], [5.34, 8.23, 41.66], [3.81, 0.15, 41.66], [3.81, 0.15, 39.39], [5.34, 8.23, 39.39], [5.34, 8.23, 37.12], [3.81, 0.15, 37.12], [3.82, 0.14, 34.87], [5.35, 8.22, 34.87], [5.36, 8.2, 32.6], [3.82, 0.15, 32.66], [3.8, 0.15, 30.52], [5.33, 8.24, 30.42], [8.41, 8.23, 50.6], [6.88, 0.15, 50.63], [6.88, 0.15, 48.42], [8.41, 8.23, 48.43], [8.41, 8.23, 46.19], [6.88, 0.15, 46.19], [6.88, 0.15, 43.92], [8.41, 8.23, 43.92], [8.41, 8.23, 41.66], [6.88, 0.15, 41.66], [6.88, 0.15, 39.39], [8.41, 8.23, 39.39], [8.41, 8.23, 37.12], [6.88, 0.15, 37.12], [6.88, 0.14, 34.86], [8.4, 8.22, 34.87], [8.4, 8.2, 32.6], [6.88, 0.14, 32.61], [6.88, 0.14, 30.42], [8.43, 8.24, 30.42], [2.28, 8.23, 50.6], [0.75, 0.15, 50.63], [0.75, 0.15, 48.42], [2.28, 8.23, 48.43], [2.28, 8.23, 46.19], [0.75, 0.15, 46.19], [0.75, 0.15, 43.92], [2.28, 8.23, 43.92], [2.28, 8.23, 41.66], [0.75, 0.15, 41.66], [0.75, 0.15, 39.39], [2.28, 8.23, 39.39], [2.28, 8.23, 37.12], [0.75, 0.15, 37.12], [0.74, 0.14, 34.87], [2.28, 8.22, 34.89], [2.28, 8.21, 32.66], [0.74, 0.15, 32.66], [0.76, 0.15, 30.52], [2.28, 8.27, 30.54]], "largest_force_eV_per_A": 0.013}, "run_times": ["structure search with the learned potential PET-MAD and D3 (236 atoms): 365 s on 16 vCPUs (AMD EPYC).", "r²SCAN+rVV10 potentials and edges of a bulk crystal in our DFT code, 2 runs (2 to 4 atoms): 3 to 5 s each on 16 vCPUs (AMD EPYC).", "HSE06 band edges of a bulk crystal in our DFT code (4 atoms): 37 s on 16 vCPUs (AMD EPYC).", "HSE06 band edges of a bulk crystal in our DFT code (2 atoms): 4 s on 16 vCPUs (AMD EPYC).", "r²SCAN+rVV10 relaxation of a slab in our DFT code, 3 runs (56 to 236 atoms): 91 to 1,088 s each on 16 vCPUs (Intel Xeon).", "r²SCAN+rVV10 single point of a slab in our DFT code, 3 runs (56 to 236 atoms): 38 to 561 s each on 16 vCPUs (Intel Xeon)."]}